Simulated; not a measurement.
{"series": "Single impacts of Ar on bare Si(111), with adatoms and rest atoms (2×2), along the normal, aimed at point 1 of an evenly scattered sequence", "what_changes": "the impact's energy", "about": "These values are gathered from the members' own records, and the series may have further members that aren't given here. A pair of members is compared in the methods that have both. The methods disagree on it if two put it in opposite orders, each by more than any stated margin, and it's otherwise too close to tell if one is within that margin. Signs are counted likewise. A percentage is null where the mean size is within the margin. Agreement between methods doesn't show that they're right.", "quantities": [{"quantity": "the projectile's greatest depth beneath the host's highest atom, in Å", "methods_and_checks": ["Each value is from one trajectory of a neutral atom into a slab at rest, by Born–Oppenheimer dynamics in VASP in the functional that is named. It hasn't been checked against measurements."], "members": [{"member": "25 eV", "note": "Its own record lists a doubt.", "r²SCAN": 3.28}, {"member": "50 eV", "note": "Its own record lists a doubt.", "r²SCAN": 5.47}]}, {"quantity": "the greatest kinetic energy of any of the slab's atoms, in eV", "methods_and_checks": ["Each value is from one trajectory of a neutral atom into a slab at rest, by Born–Oppenheimer dynamics in VASP in the functional that is named. It hasn't been checked against measurements."], "members": [{"member": "25 eV", "note": "Its own record lists a doubt.", "r²SCAN": 4.23}, {"member": "50 eV", "note": "Its own record lists a doubt.", "r²SCAN": 9.15}]}, {"quantity": "the potential energy at the step with the greatest force on the projectile, in eV", "methods_and_checks": ["Single points in VASP on structures from one r²SCAN trajectory for each member, counted from the slab at rest and the projectile far away. All the methods share those structures, and what an impact leaves is partly chance, so their agreement doesn't make a jump between members a trend. No such energy has been checked against a measurement."], "members": [{"member": "25 eV", "note": "Its own record lists a doubt.", "r²SCAN": 9.81, "r²SCAN+rVV10": 9.65, "PBEsol": 9.13, "RPBE": 10.23}, {"member": "50 eV", "note": "Its own record lists a doubt.", "r²SCAN": 14.89, "r²SCAN+rVV10": 14.72, "PBEsol": 14.07, "RPBE": 15.39}], "agreement": {"margin": 0.2, "all methods": {"on_each_member's_sign": {"agree": 2, "disagree": 0}, "on_each_pair's_order": {"agree": 1, "disagree": 0}}, "r²SCAN+rVV10 against r²SCAN": {"on_each_member's_sign": {"agree": 2, "disagree": 0}, "on_each_pair's_order": {"agree": 1, "disagree": 0}, "mean_difference": -0.165, "mean_absolute_difference_as_percent_of_the_mean_size": 1.3, "mean_absolute_difference_in_changes_between_members_as_percent_of_their_mean_size": 0.2}, "PBEsol against r²SCAN": {"on_each_member's_sign": {"agree": 2, "disagree": 0}, "on_each_pair's_order": {"agree": 1, "disagree": 0}, "mean_difference": -0.75, "mean_absolute_difference_as_percent_of_the_mean_size": 6.1, "mean_absolute_difference_in_changes_between_members_as_percent_of_their_mean_size": 2.8}, "RPBE against r²SCAN": {"on_each_member's_sign": {"agree": 2, "disagree": 0}, "on_each_pair's_order": {"agree": 1, "disagree": 0}, "mean_difference": 0.46, "mean_absolute_difference_as_percent_of_the_mean_size": 3.7, "mean_absolute_difference_in_changes_between_members_as_percent_of_their_mean_size": 1.6}}}, {"quantity": "the lasting energy of the relaxed slab and of all that left it, in eV", "methods_and_checks": ["Single points in VASP on structures from one r²SCAN trajectory for each member, counted from the slab at rest and the projectile far away. All the methods share those structures, and what an impact leaves is partly chance, so their agreement doesn't make a jump between members a trend. No such energy has been checked against a measurement. The periodic cells are small, which can change what leaves and the damage. Such cells were tested against much larger ones with Ar, on a learned potential. Where either cell lost an atom off its top, both lost as many in about 70%. The counts of broken bonds differed by 28% of their mean. Bonds are judged by distance."], "members": [{"member": "25 eV", "note": "One k-point couples the damage to its periodic images, so each method's value includes +0.85 eV, by which a shifted 2×2 mesh changes r²SCAN's on the same structures. Its own record lists a doubt.", "r²SCAN": 4.87, "r²SCAN+rVV10": 4.86, "PBEsol": 4.32, "RPBE": 4.44}, {"member": "50 eV", "note": "One k-point couples the damage to its periodic images, so each method's value includes +0.94 eV, by which a shifted 2×2 mesh changes r²SCAN's on the same structures. Its own record lists a doubt.", "r²SCAN": 13.06, "r²SCAN+rVV10": 12.93, "PBEsol": 10.8, "RPBE": 11.99}], "agreement": {"margin": 0.3, "all methods": {"on_each_member's_sign": {"agree": 2, "disagree": 0}, "on_each_pair's_order": {"agree": 1, "disagree": 0}}, "r²SCAN+rVV10 against r²SCAN": {"on_each_member's_sign": {"agree": 2, "disagree": 0}, "on_each_pair's_order": {"agree": 1, "disagree": 0}, "mean_difference": -0.07, "mean_absolute_difference_as_percent_of_the_mean_size": 0.8, "mean_absolute_difference_in_changes_between_members_as_percent_of_their_mean_size": 1.5}, "PBEsol against r²SCAN": {"on_each_member's_sign": {"agree": 2, "disagree": 0}, "on_each_pair's_order": {"agree": 1, "disagree": 0}, "mean_difference": -1.4, "mean_absolute_difference_as_percent_of_the_mean_size": 15.7, "mean_absolute_difference_in_changes_between_members_as_percent_of_their_mean_size": 20.9}, "RPBE against r²SCAN": {"on_each_member's_sign": {"agree": 2, "disagree": 0}, "on_each_pair's_order": {"agree": 1, "disagree": 0}, "mean_difference": -0.75, "mean_absolute_difference_as_percent_of_the_mean_size": 8.4, "mean_absolute_difference_in_changes_between_members_as_percent_of_their_mean_size": 7.8}}}]}